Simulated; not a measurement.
{"series": "Adsorption of oxidants on Si(100)-(2×1), with one OH and one H on each dimer, and every OH on the same side of the row", "what_changes": "the oxidant", "about": "These values are gathered from the members' own records, and the series may have further members that aren't given here. A pair of members is compared in the methods that have both. The methods disagree on it if two put it in opposite orders, each by more than any stated margin, and it's otherwise too close to tell if one is within that margin. Signs are counted likewise. A percentage is null where the mean size is within the margin. Agreement between methods doesn't show that they're right.", "quantities": [{"quantity": "adsorption energy, in eV", "methods_and_checks": ["Plane-wave PAW DFT, with one adsorbate in a periodic slab's cell. A learned potential proposed the poses, r²SCAN+rVV10 relaxed the best, and the other functionals took its lowest structure, which they relaxed again on metals and left as it was elsewhere, so another form may be lower in them. Each value is for the lowest structure found in which the adsorbate stays whole, counted from the clean slab and the free adsorbate, and is negative for binding. A member that reacted in every start, or in effect in its lowest structure, is missing. Reactions weren't searched for and no barrier was calculated, so a member with no remark on a lower product may be only metastable too. Members can also differ in their cell, as each one's coverage shows, and unlike surfaces in their slab's thickness and in how fully they're ended."], "members": [{"member": "H2O", "note": "0.8 per nm²; hydrogen-bonded; counted from a metastable form of the clean slab; its class is unchecked against measurements", "r²SCAN+rVV10": -0.7, "rev-vdW-DF2": -0.66, "RPBE-D3": -0.58, "HSE06-D3": -0.66, "ωB97M-V": -0.63}, {"member": "H2O2", "note": "0.8 per nm²; hydrogen-bonded; counted from a metastable form of the clean slab; the search also met a lower product of a reaction, at -6.33 eV in r²SCAN+rVV10; its class is unchecked against measurements", "r²SCAN+rVV10": -0.78, "rev-vdW-DF2": -0.72, "RPBE-D3": -0.58, "HSE06-D3": -0.69, "ωB97M-V": -0.73}, {"member": "N2O", "note": "0.8 per nm²; hydrogen-bonded; counted from a metastable form of the clean slab; the search also met a lower product of a reaction, at -4.93 eV in r²SCAN+rVV10; its class is unchecked against measurements", "r²SCAN+rVV10": -0.27, "rev-vdW-DF2": -0.24, "RPBE-D3": -0.21, "HSE06-D3": -0.26, "ωB97M-V": -0.26}, {"member": "CO2", "note": "0.8 per nm²; hydrogen-bonded; counted from a metastable form of the clean slab; the search also met a lower product of a reaction, at -0.69 eV in r²SCAN+rVV10; its class is unchecked against measurements", "r²SCAN+rVV10": -0.31, "rev-vdW-DF2": -0.26, "RPBE-D3": -0.23, "HSE06-D3": -0.29, "ωB97M-V": -0.31}], "agreement": {"margin": 0.05, "all methods": {"on_each_member's_sign": {"agree": 4, "disagree": 0}, "on_each_pair's_order": {"agree": 4, "disagree": 0, "too_close_to_tell": 2}}, "rev-vdW-DF2 against r²SCAN+rVV10": {"on_each_member's_sign": {"agree": 4, "disagree": 0}, "on_each_pair's_order": {"agree": 5, "disagree": 0, "too_close_to_tell": 1}, "mean_difference": 0.045, "mean_absolute_difference_as_percent_of_the_mean_size": 8.7, "mean_absolute_difference_in_changes_between_members_as_percent_of_their_mean_size": 5.2}, "RPBE-D3 against r²SCAN+rVV10": {"on_each_member's_sign": {"agree": 4, "disagree": 0}, "on_each_pair's_order": {"agree": 4, "disagree": 0, "too_close_to_tell": 2}, "mean_difference": 0.115, "mean_absolute_difference_as_percent_of_the_mean_size": 22.3, "mean_absolute_difference_in_changes_between_members_as_percent_of_their_mean_size": 24.0}, "HSE06-D3 against r²SCAN+rVV10": {"on_each_member's_sign": {"agree": 4, "disagree": 0}, "on_each_pair's_order": {"agree": 4, "disagree": 0, "too_close_to_tell": 2}, "mean_difference": 0.04, "mean_absolute_difference_as_percent_of_the_mean_size": 7.8, "mean_absolute_difference_in_changes_between_members_as_percent_of_their_mean_size": 13.5}, "ωB97M-V against r²SCAN+rVV10": {"on_each_member's_sign": {"agree": 4, "disagree": 0}, "on_each_pair's_order": {"agree": 5, "disagree": 0, "too_close_to_tell": 1}, "mean_difference": 0.0325, "mean_absolute_difference_as_percent_of_the_mean_size": 6.3, "mean_absolute_difference_in_changes_between_members_as_percent_of_their_mean_size": 13.0}}}]}